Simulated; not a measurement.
{"what": "One Ar atom of 35 eV hits Mo(110), with half a layer of O in threefold hollows (2×1), along the normal, as an ion from a plasma would", "aimed_at": "point 1 of an evenly scattered sequence", "series": "Other records change one of the energy, the projectile, the angle, the aim and the surface.", "method": "Born–Oppenheimer dynamics on r²SCAN forces from plane-wave PAW DFT in VASP, at a cutoff of 400 eV, with the PAW files Mo_sv_GW, O_GW_new and Ar_GW, the Γ point, Gaussian smearing of 0.2 eV and no dipole correction. Our script moved the atoms by velocity Verlet, with a varying time step. The slab was relaxed in r²SCAN, to forces of 0.03 eV/Å, and starts at rest, with no thermal or zero-point motion. The Ar arrives as a neutral atom with 35 eV far from the surface, and stands for an ion that has been neutralised on its way in. The atoms at the slab's back are on weak springs, with friction and a mass of at least 16 daltons, so that they take up the shock as a deep solid would. Atoms over 5.4 Å to the side of the first contact have a weaker friction, which takes up what would have spread sideways, unless the projectile has touched them or they're off their sites. Spin-polarised states are tried as atoms come loose, but only for H and for those with two or more unpaired electrons when free, and not always for fast ones, which can be taken out from 1 Å beyond a bond's length. If a trial's state is lower, and the atom or group that gains the moment is loose, that gets the difference back as motion, having been pulled back by too high a state. Otherwise the difference is lost. Whatever comes clear of the slab is taken out of the cell, and its energy is corrected for the rest of its way by calculating it and the slab apart. The run ends 60 fs after the last atom had 1 eV or was on its way out, or at a limit of time or steps. It goes on for up to 510 fs after the hardest collision while a halogen, or a projectile heavier than He, is driven in and most of the energy is potential, since it may then rebound. If a bond has changed, an atom other than H is over 2 Å from its place, or the slab has gained or lost an atom, it's then relaxed with its back held, which is a sudden quench.", "surface": "The slab was cut from the bulk crystal, with 4 atomic layers. The lowest 2 are held at the bulk's places. The pattern of O is borrowed from W(110). For this impact it was repeated sideways, to 1.62 times the area and thickened by 2.2 Å of its crystal. The cell is Mo₁₃₀O₁₃, over 182 Å², and 10.0 Å thick. Here only 26 atoms count as its back, and the rest are free.", "known_errors": "This is one trajectory, and no yield or mean. The first collision changes smoothly with the aim and the energy, but what leaves and what damage stays can change wholly with a shift of a few tenths of an Å, as a real surface's vibrations would bring. The surface is undamaged, where one under a plasma is soon disordered. The electrons stay in their ground state, so an ion's neutralisation energy and any heating of the electrons are left out. Along the part of its path that lies no more than 1 Å outside the slab, Lindhard and Scharff's formula puts the projectile's loss to them at 2.2 eV (6% of its energy), which is only a rough guide for so slow an atom. The usual cells' sizes and frictions were tested with the learned potential NEP89 and a ZBL repulsion, on 780 impacts of Ar at 25 to 75 eV on 13 surfaces, against cells of about 800 to 1,500 atoms, which for the amorphous ones were wider but no deeper. The projectile's fate was the same in 97%, and the energy that it kept differed by a mean 0.4% of the impact's. Where either cell lost an atom off its top, both lost as many in about 70%. The counts of broken bonds differed by 28% of their mean. This sort of impact hasn't been checked against measurements.", "depths": "Depths count down from the host's top, which is the highest atom of its own elements in the slab at rest, outside any loose molecule, and are negative above that. Bonds are judged by distance.", "first_atoms_near_the_line_of_flight_in_r²SCAN": [{"atom": "Mo", "depth_Å": 0.08, "off_the_line_by_Å": 0.97, "bonded_to": "10 Mo and 1 O", "its_shortest_bond_Å": 2.03, "Bader_charge_e": 0.36}, {"atom": "Mo", "depth_Å": 0.0, "off_the_line_by_Å": 1.7, "bonded_to": "10 Mo and 2 O", "its_shortest_bond_Å": 2.04, "Bader_charge_e": 0.61}, {"atom": "Mo", "depth_Å": 2.27, "off_the_line_by_Å": 1.25, "bonded_to": "14 Mo", "its_shortest_bond_Å": 2.7, "Bader_charge_e": 0.04}, {"atom": "Mo", "depth_Å": 2.27, "off_the_line_by_Å": 1.61, "bonded_to": "14 Mo", "its_shortest_bond_Å": 2.7, "Bader_charge_e": 0.04}], "outcome_in_r²SCAN": "The Ar is reflected, and keeps 8.26 eV (23.6% of its energy). Nothing else leaves within 362 fs. No bond is left broken or new.", "the_trajectory_in_r²SCAN": {"fs": 362, "steps": 151, "the_projectile's_greatest_depth_Å": -0.68, "its_closest_approaches_Å": {"Mo": 1.57, "O": 2.48}, "what_came_clear": [{"what": "Ar", "through": "the top", "clear_after_fs": 104, "kinetic_energy_far_away_eV": 8.26, "degrees_from_the_normal": 17, "turned_by_degrees": 163, "cost_of_the_rest_of_its_way_when_taken_out_eV": 0.02}], "greatest_kinetic_energy_of_one_of_the_slab's_atoms_eV": {"Mo": {"in_the_trajectory": 10.86, "from_a_head-on_collision_of_two_free_atoms": 29.06}, "O": {"in_the_trajectory": 0.42, "from_a_head-on_collision_of_two_free_atoms": 28.59}}, "where_the_energy_is_at_the_end_eV": {"the_motion_of_all_that_left": 8.26, "the_motion_of_all_that_stayed": 7.18, "potential_energy": 10.26, "taken_up_by_friction": 9.37, "lost_by_the_total's_error": -0.07}, "some_steps": {"columns": ["fs", "the projectile's depth, Å", "its kinetic energy, eV", "its nearest atom, Å", "the slab's kinetic energy, eV", "the potential energy, eV"], "rows": [[1.0, -3.99, 35.04, "O 3.75", 0.0, -0.04], [6.0, -3.34, 35.0, "O 3.28", 0.0, -0.02], [11.0, -2.69, 34.74, "O 2.88", 0.0, 0.24], [16.0, -2.04, 33.48, "Mo 2.34", 0.01, 1.49], [21.1, -1.42, 26.77, "Mo 1.80", 0.19, 7.99], [25.4, -1.0, 13.59, "Mo 1.57", 2.63, 18.83], [29.4, -0.78, 8.1, "Mo 1.67", 8.68, 18.14], [41.7, -0.75, 6.01, "Mo 2.02", 18.31, 10.61], [53.3, -1.16, 6.14, "Mo 2.06", 14.89, 13.98], [64.6, -1.77, 7.83, "Mo 2.60", 11.6, 15.61], [85.3, -3.02, 8.29, "O 3.37", 10.98, 15.69], [95.6, -3.64, 8.29, "O 3.73", 8.61, 17.93], [136.6, null, null, null, 5.92, 19.44], [346.6, null, null, null, 6.73, 11.06]]}}, "the_hardest_collision": {"about": "The step with the greatest force on the projectile, before anything had left. Its potential energy counts from the slab at rest and the projectile far away, and is a single point in each method on r²SCAN's structures. ", "fs": 25.4, "depth_Å": -1.0, "nearest_atom": "Mo", "distance_Å": 1.57, "r²SCAN_force_eV_per_Å": 53.9, "the_projectile's_kinetic_energy_eV": 13.59, "potential_energy_eV": {"r²SCAN": 18.83, "r²SCAN+rVV10": 18.61, "PBEsol": 17.73, "RPBE": 19.51}, "the_methods'_spread": "1.78 eV, which is 5% of the impact's energy"}, "starting_structure": {"about": "36 atoms at and beneath the first contact, relaxed in r²SCAN. All places are in Cartesian Å, with x and y from the aim, and z from the host's top. The line of flight crosses x = y = 0 at z = 3.11.", "cell": [[-9.076, 10.268, 0.0], [-6.353, -12.835, 0.0], [0.0, 0.0, 24.0]], "atoms": ["O 2.35 0.57 1.12", "O -2.19 -2.00 1.12", "O -3.10 0.56 1.12", "O 1.44 3.13 1.12", "O 3.25 -2.00 1.12", "O -1.28 -4.57 1.12", "O -4.01 3.13 1.12", "Mo -1.66 -0.38 0.00", "Mo -0.75 -2.95 0.00", "Mo -2.56 2.19 0.00", "Mo 2.88 2.19 0.00", "Mo 3.79 -0.38 0.00", "Mo 1.97 4.75 0.00", "Mo 0.16 -5.51 0.00", "Mo 4.70 -2.95 0.00", "Mo 0.93 -0.27 -0.08", "Mo 0.03 2.29 -0.08", "Mo 1.84 -2.84 -0.08", "Mo -4.51 -0.27 -0.08", "Mo -3.60 -2.84 -0.08", "Mo -0.88 4.86 -0.08", "Mo 1.94 0.95 -2.22", "Mo -2.60 -1.62 -2.22", "Mo 2.85 -1.62 -2.22", "Mo -3.51 0.95 -2.22", "Mo 1.03 3.51 -2.22", "Mo -1.69 -4.19 -2.22", "Mo -0.80 0.96 -2.27", "Mo 0.11 -1.61 -2.27", "Mo -1.71 3.52 -2.27", "Mo 1.02 -4.18 -2.27", "Mo 4.65 0.96 -2.27", "Mo 1.04 -0.36 -4.49", "Mo 0.13 2.21 -4.49", "Mo -1.69 -0.34 -4.49", "Mo -0.78 -2.90 -4.49"]}, "run_times": ["r²SCAN relaxation in VASP (143 atoms): 10,318 s on 32 vCPUs (AMD EPYC).", "single points of a free atom or molecule in VASP, in several spin states (r²SCAN) (1 atoms): 32 s on 16 vCPUs (AMD EPYC).", "a leg of a r²SCAN trajectory in VASP, 5 runs (144 atoms): 10,244 to 12,717 s each on 32 vCPUs (AMD EPYC, Intel Xeon).", "single points in VASP (r²SCAN, r²SCAN+rVV10, PBEsol, RPBE), 2 runs (143 to 144 atoms): 1,731 to 2,979 s each on 32 vCPUs (AMD EPYC, Intel Xeon).", "single points of a free atom or molecule in VASP, in several spin states (r²SCAN, r²SCAN+rVV10, PBEsol, RPBE) (1 atoms): 54 s on 16 vCPUs (AMD EPYC).", "r²SCAN single point in VASP, with Bader's charges by critic2 (143 atoms): 1,373 s on 32 vCPUs (Intel Xeon)."]}